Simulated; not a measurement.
{"formula": "LaInOSe2", "space_group": "Aem2", "property": "band gap", "method": {"name": "HSE06, without phonons or spin–orbit coupling, but for the values that name the coupling", "program": "dft", "known_error": "In our tests on 150 semiconductors to which it gave 1 to 4 eV, HSE06 missed the measured gap by 0.3 eV on average, and was up to about 1 eV too narrow in ionic ones."}, "notes": ["HSE06's band edges were sought on its k-mesh, at points where the ground state's bands lie at or near their edges, and where its own levels pointed to a narrower gap. So a place that symmetry doesn't fix is usually taken from those bands, and is only rough.", "The change that spin–orbit coupling makes to the gap is from HSE06 made self-consistent with it.", "In our tests on 16 gaps under 4 eV, HSE06 with the coupling was 0.2 eV narrower than measured on average, and it can be 1 eV narrower in an ionic crystal.", "Coordinates of k are in the reciprocal axes of the conventional cell."], "structure": {"cell": {"a": 13.417, "b": 5.831, "c": 5.927}, "sites": [["La", "4c", 0.0899, 0.25, 0], ["In", "4c", 0.3907, 0.25, 0.4379], ["O", "4a", 0, 0, 0.2483], ["Se", "4c", 0.2059, 0.25, 0.5009], ["Se", "4c", 0.4134, 0.25, 0.9843]], "relaxed_in": "r²SCAN", "starting_structure": "a guess, made by putting other elements into another crystal's structure, and relaxing or resizing it with learned potentials"}, "values": {"band_gap_eV": 1.85, "gap_type": "indirect, but nearly direct", "valence_top_at": "Γ", "conduction_bottom_at": "zone-boundary point k = (0.5, 0, 0)", "least_direct_gap_eV": 1.86, "least_direct_gap_at": "near k = (0.17, 0, 0)", "band_gap_with_spin_orbit_eV": 1.7, "conduction_bottom_with_spin_orbit_at": "near k = (0.33, 0, 0)", "least_direct_gap_with_spin_orbit_eV": 1.71}, "ground_state": {"method": "r²SCAN", "program": "dft", "energy_above_hull_meV_per_atom": 0, "band_gap_eV": 1.31, "magnetic_order": "none"}, "notes_on_the_results": {"notes": ["At their nearest, the two edges' k-points lie 0.23 Å⁻¹ apart."]}, "run_times": {"this_property": ["HSE06 single point with band energies, 2 runs (10 atoms): 36 s (36 k-points, bands at 4 k-points) and 65 s (98 k-points, bands at 5 k-points) on 16 vCPUs (AMD EPYC).", "r²SCAN+SOC single point with band energies (10 atoms, 32 k-points, with a search for the band edges over many further k-points): 21 s on 16 vCPUs (AMD EPYC).", "HSE06+SOC single point with band energies (10 atoms, 36 k-points, bands at 3 k-points): 5.3 min on 16 vCPUs (AMD EPYC).", "Together these used 2.0 vCPU-hours."]}}